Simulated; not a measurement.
{"series": "Selective deposition: HfCp(OMe)₃ [(cyclopentadienyl)trimethoxohafnium] on a layer of each inhibitor on amorphous HfO₂ with 6.7 OH per nm²", "what_changes": "the inhibitor", "about": "These values are gathered from the members' own records, and the series may have further members that aren't given here. A pair of members is compared in the methods that have both. The methods disagree on it if two put it in opposite orders, each by more than any stated margin, and it's otherwise too close to tell if one is within that margin. Signs are counted likewise. A percentage is null where the mean size is within the margin. Agreement between methods doesn't show that they're right.", "quantities": [{"quantity": "the whole precursor's adsorption energy on the full layer, in eV", "methods_and_checks": ["Plane-wave PAW DFT on slabs in the DFT code. Learned potentials proposed the structures, r²SCAN+rVV10 converged them, and any other method is a single point on those. Energies have no zero-point terms. Each member has the fastest of its searched reactions, by transition-state theory at 250 °C and 10 Pa, so the sort can change along the series. A product can fall back until its by-product leaves, or until a further step uses it up, which is assumed to take a second. An H atom that splits off an arriving molecule on a metal is assumed not to return. The layer is one packing in a small periodic cell, on an ideal slab, and a missing molecule repeats in every cell. A real layer has a range of gaps, and boundaries and dirt, and can spread aside to make room. A co-reactant can also change it, as by hydrolysing a silane's remaining ligands. So these numbers don't say whether a real film grows. No barrier in a layer has been checked against a measurement. Forty cases on layers were searched again, from another seed and with twice the effort. In r²SCAN+rVV10, 76 bound states moved by 0.06 eV on average (5% of the binding), and three were lower by 0.2 to 0.9 eV. 126 reactions' tops moved by 0.15 eV (13% of their mean distance from the gas's level): 12 were lower by 0.2 to 1.3 eV, and 14 higher by 0.2 to 1.0. So the fastest rate at 250 °C moved over a hundredfold on 17 of 75 faces. Both searches share their potentials and their rules for sites, and can miss the same path. These are calculated steps on ideal slabs, and no forecast of whether or where a film grows, even where the methods agree. A rule that we built on such steps called 22 of 50 published cases of selective deposition rightly (44%), where always saying “no selectivity” gets 25."], "members": [{"member": "AcOH [acetic acid]", "r²SCAN+rVV10": -0.91, "rev-vdW-DF2": -0.69, "optB88-vdW": -0.99, "HSE06-D3(BJ)": -0.85, "ωB97M-V": -0.98}, {"member": "BuSH [butanethiol]", "r²SCAN+rVV10": -0.75, "rev-vdW-DF2": -0.64, "optB88-vdW": -0.96, "HSE06-D3(BJ)": -0.77, "ωB97M-V": -0.84}, {"member": "Hacac [acetylacetone (enol)]", "r²SCAN+rVV10": -0.73, "rev-vdW-DF2": -0.58, "optB88-vdW": -0.91, "HSE06-D3(BJ)": -0.72, "ωB97M-V": -0.84}, {"member": "SiMe₂(NMe₂)₂ [bis(dimethylamino)dimethylsilane]", "r²SCAN+rVV10": -0.85, "rev-vdW-DF2": -0.7, "optB88-vdW": -1.02, "HSE06-D3(BJ)": -0.95, "ωB97M-V": -0.95}, {"member": "SiMe₃(NMe₂) [(dimethylamino)trimethylsilane]", "r²SCAN+rVV10": -0.9, "rev-vdW-DF2": -0.73, "optB88-vdW": -1.16, "HSE06-D3(BJ)": -0.99, "ωB97M-V": -1.02}, {"member": "aniline", "r²SCAN+rVV10": -0.73, "rev-vdW-DF2": -0.58, "optB88-vdW": -0.85, "HSE06-D3(BJ)": -0.74, "ωB97M-V": -0.82}], "agreement": {"margin": 0.1, "all methods": {"on_each_member's_sign": {"agree": 6, "disagree": 0}, "on_each_pair's_order": {"agree": 5, "disagree": 0, "too_close_to_tell": 10}}, "rev-vdW-DF2 against r²SCAN+rVV10": {"on_each_member's_sign": {"agree": 6, "disagree": 0}, "on_each_pair's_order": {"agree": 6, "disagree": 0, "too_close_to_tell": 9}, "mean_difference": 0.158, "mean_absolute_difference_as_percent_of_the_mean_size": 19.5, "mean_absolute_difference_in_changes_between_members_as_percent_of_their_mean_size": 40.4}, "optB88-vdW against r²SCAN+rVV10": {"on_each_member's_sign": {"agree": 6, "disagree": 0}, "on_each_pair's_order": {"agree": 6, "disagree": 0, "too_close_to_tell": 9}, "mean_difference": -0.17, "mean_absolute_difference_as_percent_of_the_mean_size": 20.9, "mean_absolute_difference_in_changes_between_members_as_percent_of_their_mean_size": 78.1}, "HSE06-D3(BJ) against r²SCAN+rVV10": {"on_each_member's_sign": {"agree": 6, "disagree": 0}, "on_each_pair's_order": {"agree": 7, "disagree": 0, "too_close_to_tell": 8}, "mean_difference": -0.025, "mean_absolute_difference_as_percent_of_the_mean_size": 6.0, "mean_absolute_difference_in_changes_between_members_as_percent_of_their_mean_size": 73.5}, "ωB97M-V against r²SCAN+rVV10": {"on_each_member's_sign": {"agree": 6, "disagree": 0}, "on_each_pair's_order": {"agree": 8, "disagree": 0, "too_close_to_tell": 7}, "mean_difference": -0.0967, "mean_absolute_difference_as_percent_of_the_mean_size": 11.9, "mean_absolute_difference_in_changes_between_members_as_percent_of_their_mean_size": 21.2}}}, {"quantity": "the whole precursor's adsorption energy on the layer with one molecule missing, in eV", "methods_and_checks": ["Plane-wave PAW DFT on slabs in the DFT code. Learned potentials proposed the structures, r²SCAN+rVV10 converged them, and any other method is a single point on those. Energies have no zero-point terms. Each member has the fastest of its searched reactions, by transition-state theory at 250 °C and 10 Pa, so the sort can change along the series. A product can fall back until its by-product leaves, or until a further step uses it up, which is assumed to take a second. An H atom that splits off an arriving molecule on a metal is assumed not to return. The layer is one packing in a small periodic cell, on an ideal slab, and a missing molecule repeats in every cell. A real layer has a range of gaps, and boundaries and dirt, and can spread aside to make room. A co-reactant can also change it, as by hydrolysing a silane's remaining ligands. So these numbers don't say whether a real film grows. No barrier in a layer has been checked against a measurement. Forty cases on layers were searched again, from another seed and with twice the effort. In r²SCAN+rVV10, 76 bound states moved by 0.06 eV on average (5% of the binding), and three were lower by 0.2 to 0.9 eV. 126 reactions' tops moved by 0.15 eV (13% of their mean distance from the gas's level): 12 were lower by 0.2 to 1.3 eV, and 14 higher by 0.2 to 1.0. So the fastest rate at 250 °C moved over a hundredfold on 17 of 75 faces. Both searches share their potentials and their rules for sites, and can miss the same path. These are calculated steps on ideal slabs, and no forecast of whether or where a film grows, even where the methods agree. A rule that we built on such steps called 22 of 50 published cases of selective deposition rightly (44%), where always saying “no selectivity” gets 25."], "members": [{"member": "AcOH [acetic acid]", "r²SCAN+rVV10": -0.91, "rev-vdW-DF2": -0.64, "optB88-vdW": -0.97, "HSE06-D3(BJ)": -0.84, "ωB97M-V": -1.07}, {"member": "BuSH [butanethiol]", "r²SCAN+rVV10": -1.56, "rev-vdW-DF2": -1.25, "optB88-vdW": -1.63, "HSE06-D3(BJ)": -1.54, "ωB97M-V": -1.74}, {"member": "Hacac [acetylacetone (enol)]", "r²SCAN+rVV10": -0.88, "rev-vdW-DF2": -0.71, "optB88-vdW": -1.09, "HSE06-D3(BJ)": -0.95, "ωB97M-V": -1.01}, {"member": "SiMe₂(NMe₂)₂ [bis(dimethylamino)dimethylsilane]", "r²SCAN+rVV10": -2.04, "rev-vdW-DF2": -1.54, "optB88-vdW": -1.99, "HSE06-D3(BJ)": -2.01, "ωB97M-V": -2.23}, {"member": "SiMe₃(NMe₂) [(dimethylamino)trimethylsilane]", "r²SCAN+rVV10": -1.62, "rev-vdW-DF2": -1.2, "optB88-vdW": -1.65, "HSE06-D3(BJ)": -1.68, "ωB97M-V": -1.77}, {"member": "aniline", "note": "It binds more strongly beyond a barrier to its entry.", "r²SCAN+rVV10": -0.98, "rev-vdW-DF2": -0.82, "optB88-vdW": -1.21, "HSE06-D3(BJ)": -1.07, "ωB97M-V": -1.13}], "agreement": {"margin": 0.1, "all methods": {"on_each_member's_sign": {"agree": 6, "disagree": 0}, "on_each_pair's_order": {"agree": 11, "disagree": 0, "too_close_to_tell": 4}}, "rev-vdW-DF2 against r²SCAN+rVV10": {"on_each_member's_sign": {"agree": 6, "disagree": 0}, "on_each_pair's_order": {"agree": 11, "disagree": 0, "too_close_to_tell": 4}, "mean_difference": 0.305, "mean_absolute_difference_as_percent_of_the_mean_size": 22.9, "mean_absolute_difference_in_changes_between_members_as_percent_of_their_mean_size": 29.3}, "optB88-vdW against r²SCAN+rVV10": {"on_each_member's_sign": {"agree": 6, "disagree": 0}, "on_each_pair's_order": {"agree": 11, "disagree": 0, "too_close_to_tell": 4}, "mean_difference": -0.0917, "mean_absolute_difference_as_percent_of_the_mean_size": 8.1, "mean_absolute_difference_in_changes_between_members_as_percent_of_their_mean_size": 22.9}, "HSE06-D3(BJ) against r²SCAN+rVV10": {"on_each_member's_sign": {"agree": 6, "disagree": 0}, "on_each_pair's_order": {"agree": 11, "disagree": 0, "too_close_to_tell": 4}, "mean_difference": -0.0167, "mean_absolute_difference_as_percent_of_the_mean_size": 4.3, "mean_absolute_difference_in_changes_between_members_as_percent_of_their_mean_size": 13.9}, "ωB97M-V against r²SCAN+rVV10": {"on_each_member's_sign": {"agree": 6, "disagree": 0}, "on_each_pair's_order": {"agree": 11, "disagree": 0, "too_close_to_tell": 4}, "mean_difference": -0.16, "mean_absolute_difference_as_percent_of_the_mean_size": 12.0, "mean_absolute_difference_in_changes_between_members_as_percent_of_their_mean_size": 4.7}}}, {"quantity": "the energy of the fastest reaction's top on the layer with one molecule missing, from the reactants, in eV"}, {"quantity": "the energy of the fastest reaction's top on the full layer, from the reactants, in eV"}]}